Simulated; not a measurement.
{"formula": "Sc5In2Te2", "space_group": "Cmce", "property": "magnetic ground state among collinear orders", "method": {"name": "r²SCAN", "program": "dft", "known_error": "On metals with no moment on V to Ni or in an f shell in our tests, it told rightly whether a magnet has a net moment or is an antiferromagnet in 4 of 7, gave moments to 7 of 18 that have no magnetic order, and made weak magnets' moments several times too large. Its competing phases and elements may have used one too. Put on one zero, their energies agreed within 0.13 meV per atom in nine of ten, but about one magnetic run in fifty ended in another state."}, "notes": ["The moments are spins alone, and a site's is that within a sphere whose radius is about 0.4 of its atom's shortest bond.", "A label such as Sc1 counts that element's sites, in the structure's order.", "The values with spin–orbit coupling rest on a further run, with no atom moved and the spins started along c. All the others leave it out.", "The polarisation is averaged over about 0.1 eV.", "r²SCAN can give a metal moments that are too large, or that the real one lacks, and can choose the wrong order."], "caution": "Some of these results are doubtful; see the notes after them.", "structure": {"cell": {"a": 14.63, "b": 7.7, "c": 7.691}, "sites": [["Sc", "4a", 0, 0, 0], ["Sc", "16g", 0.134, 0.1658, 0.3327], ["In", "8f", 0, 0.1329, 0.6313], ["Te", "8d", 0.2039, 0, 0]], "relaxed_in": "r²SCAN", "starting_structure": "a guess, made by putting other elements into another crystal's structure, and relaxing or resizing it with learned potentials"}, "values": {"magnetic_order": "ferromagnetic", "kind_of_order_is_decided_in_this_method": true, "net_moment_μB_per_formula_unit": 3.0, "magnetisation_T": 0.16, "site_moments_μB": {"Sc1": 0.42, "Sc2": 0.36, "In": -0.03}, "spin_polarisation_at_fermi_level_percent": 96, "whole_band_gap_of_the_insulating_spin_eV": 0.61, "with_spin_orbit": {"sizes_of_spin_moments_μB": {"Sc": 0.37}, "net_spin_moment_μB_per_formula_unit": 3.0}, "without_it_on_the_same_k_points": {"sizes_of_spin_moments_μB": {"Sc": 0.37}, "net_spin_moment_μB_per_formula_unit": 3.0}, "list_of_orders": [{"order": "parallel spins", "energy_meV_per_magnetic_atom": 0}, {"order": "parallel spins (0.3 μB on only 3/5 of the Sc)", "energy_meV_per_magnetic_atom": 19.2}, {"order": "spins opposed in half of the Sc1–Sc2 pairs at 3.47 Å, none of the Sc2–Sc2 pairs at 3.63 Å, all of the Sc1–Sc1 pairs at 5.44 Å, none of the Sc2–Sc2 pairs at 5.73 Å and none at 5.75 Å (0.2 μB on Sc)", "energy_meV_per_magnetic_atom": 20}]}, "ground_state": {"method": "r²SCAN", "program": "dft", "energy_above_hull_meV_per_atom": 8}, "notes_on_the_results": {"notes": ["By their coarse meshes of k-points, the list's energies can be several meV off.", "The pairs that Te bridges at over 140° are Sc–Te–Sc at 5.65 to 5.75 Å (141 to 144°).", "This is the lowest state found from 14 collinear starts. The list's distances and energies, per Sc, are from rougher runs with fewer k-points, on the structure relaxed from parallel spins. With the two compared states relaxed and with the full k-points, the best other state lies 18.3 meV per Sc higher. The list leaves out further states, from +29 up.", "It is a half-metal, with its gap in the minority spin."]}}